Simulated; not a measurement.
{"formula": "CaPt2Ga", "space_group": "R-3m", "property": "plasma frequency and Fermi velocity", "method": {"name": "r²SCAN", "program": "The DFT code and BoltzTraP2 26.3.1", "known_error": "In our tests on 28 metals, its plasma frequencies missed the measured ones by 13% in the median and were mostly too high, most of all in the magnets Fe and FeSn, at 1.7 and 2.6 times the measured."}, "notes": ["BoltzTraP2 interpolated the bands from 826 irreducible k-points. The sums over the Fermi surface are at 300 K, without spin–orbit coupling. The plasma frequency is Drude's, unscreened. All electrons are taken to have one mean free path λ, which isn't calculated. Correlations that make electrons heavier are left out."], "structure": {"cell": {"a": 5.578, "c": 24.171}, "sites": [["Ca", "3a", 0, 0, 0], ["Ca", "6c", 0, 0, 0.1397], ["Pt", "18h", 0.1655, 0.8345, 0.2515], ["Ga", "3b", 0, 0, 0.5], ["Ga", "6c", 0, 0, 0.3334]], "relaxed_in": "r²SCAN", "starting_structure": "a guess, made by putting other elements into another crystal's structure, and relaxing or resizing it with learned potentials"}, "values": {"plasma_frequency_eV": 4.41, "rms_fermi_velocity_1e5_m_per_s": 5.8, "resistivity_times_mean_free_path_1e-16_ohm_m2": 16.0, "lowest_plasma_frequency_eV": 3.44, "highest_plasma_frequency_eV": 5.89, "resistivity_times_mean_free_path_along_best_axis_1e-16_ohm_m2": 9.72, "resistivity_times_mean_free_path_along_worst_axis_1e-16_ohm_m2": 23.6}, "ground_state": {"method": "r²SCAN", "program": "dft", "energy_above_hull_meV_per_atom": 0, "magnetic_order": "none"}, "notes_on_the_results": {"notes": ["The plasma frequency is 3.44 eV in the ab plane and 5.89 along c, with a root mean square of 4.41. On their own k-mesh, these sums have 0.40 states per eV and atom at the Fermi level.", "The resistivity times λ is 23.6 × 10⁻¹⁶ Ω m² in the ab plane and 9.72 along c, with a harmonic mean of 16.0."]}, "run_times": {"this_property": ["r²SCAN single point with band energies (12 atoms, 196 k-points, bands at 48 k-points): 25 s on 4 vCPUs (AMD EPYC).", "r²SCAN single point with band energies, 6 runs (12 atoms, 196 k-points): from 16 s (bands at 132 k-points) to 32 s (bands at 826 k-points) on 16 vCPUs (AMD EPYC), summing to 2.6 min.", "BoltzTraP2, band interpolation and Boltzmann transport, 4 runs (12 atoms): from 6 s (9 bands, 48 irreducible k-points) to 11 s (9 bands, 290 irreducible k-points) on 4 vCPUs (Intel Xeon), summing to 38 s.", "Together these used 46 vCPU-minutes."]}}